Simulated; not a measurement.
{"formula": "Ca4Ni4Si3", "space_group": "Cmcm", "property": "plasma frequency and Fermi velocity", "method": {"name": "r²SCAN", "program": "The DFT code and BoltzTraP2 26.3.1", "known_error": "In our tests on 28 metals, its plasma frequencies missed the measured ones by 13% in the median and were mostly too high, most of all in the magnets Fe and FeSn, at 1.7 and 2.6 times the measured."}, "notes": ["BoltzTraP2 interpolated the bands from 1740 irreducible k-points. The sums over the Fermi surface are at 300 K, without spin–orbit coupling. The plasma frequency is Drude's, unscreened. All electrons are taken to have one mean free path λ, which isn't calculated. Correlations that make electrons heavier are left out."], "structure": {"cell": {"a": 4.055, "b": 10.38, "c": 19.422}, "sites": [["Ca", "4a", 0, 0, 0], ["Ca", "4c", 0, 0.2619, 0.25], ["Ca", "8f", 0, 0.4466, 0.6498], ["Ni", "8f", 0, 0.1581, 0.6431], ["Ni", "8f", 0, 0.2727, 0.5342], ["Si", "4c", 0, 0.9573, 0.25], ["Si", "8f", 0, 0.284, 0.0849]], "relaxed_in": "r²SCAN", "starting_structure": "a guess, made by putting other elements into another crystal's structure, and relaxing or resizing it with learned potentials"}, "values": {"plasma_frequency_eV": 3.54, "rms_fermi_velocity_1e5_m_per_s": 4.85, "resistivity_times_mean_free_path_1e-16_ohm_m2": 20.9, "lowest_plasma_frequency_eV": 0.93, "highest_plasma_frequency_eV": 5.07, "resistivity_times_mean_free_path_along_best_axis_1e-16_ohm_m2": 10.9, "resistivity_times_mean_free_path_along_worst_axis_1e-16_ohm_m2": 187}, "ground_state": {"method": "r²SCAN", "program": "dft", "energy_above_hull_meV_per_atom": 5, "magnetic_order": "none"}, "notes_on_the_results": {"notes": ["The plasma frequency is 5.07 eV along a, 3.34 along c and 0.93 along b, with a root mean square of 3.54. On their own k-mesh, these sums have 0.38 states per eV and atom at the Fermi level.", "The resistivity times λ is 10.9 × 10⁻¹⁶ Ω m² along a, 21.3 along c and 187 along b, with a harmonic mean of 20.9."]}, "run_times": {"this_property": ["r²SCAN single point with band energies, 11 runs (22 atoms, 120 k-points): from 21 s (bands at 48 k-points) to 2.2 min (bands at 700 k-points) on 16 vCPUs, summing to 9.8 min.", "BoltzTraP2, band interpolation and Boltzmann transport, 5 runs (22 atoms, 12 bands): from 3 s (48 irreducible k-points) to 19 s (1,740 irreducible k-points) on 4 vCPUs (AMD EPYC), summing to 38 s.", "Together these used 2.7 vCPU-hours."]}}